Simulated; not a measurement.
{"formula": "LiCr2N3", "space_group": "Cmcm", "property": "magnetic ground state among collinear orders", "method": {"name": "r²SCAN", "program": "dft", "known_error": "On metals of V to Ni other than oxides and halides in our tests, it told rightly whether a magnet has a net moment or is an antiferromagnet in 82 of 96, made strong magnets' net moments 14% too large on average, and gave moments to 13 of 22 that have no magnetic order. Its competing phases and elements may have used any of our builds. Put on one zero, their energies agreed within 0.13 meV per atom in nine of ten, but about one magnetic run in fifty ended in another state."}, "notes": ["The moments are spins alone, and a site's is that within a sphere whose radius is about 0.4 of its atom's shortest bond.", "A label such as N1 counts that element's sites, in the structure's order.", "Plain r²SCAN's moments in the antiferromagnetic metals that we tested were about right where the measured ones are large, but 1 to 2 μB too high where those are about 2 μB or less. Plain r²SCAN also gives moments, small or large, to many metals that have no magnetic order."], "caution": "Some of these results are doubtful; see the notes after them.", "structure": {"cell": {"a": 9.94, "b": 5.951, "c": 4.059}, "sites": [["Li", "4c", 0, 0.1595, 0.25], ["Cr", "8g", 0.1617, 0.6696, 0.25], ["N", "4c", 0, 0.7966, 0.25], ["N", "8g", 0.1806, 0.3503, 0.25]], "relaxed_in": "r²SCAN", "starting_structure": "a guess, made by putting other elements into another crystal's structure, and relaxing or resizing it with learned potentials"}, "values": {"magnetic_order": "antiferromagnetic", "kind_of_order_is_decided_in_this_method": true, "net_moment_μB_per_formula_unit": 0.0, "site_moments_μB": {"Cr": [1.59, -1.59], "N1": [0.28, -0.28], "N2": [0.08, -0.08]}, "list_of_orders": [{"order": "parallel spins", "energy_meV_per_magnetic_atom": 0}, {"order": "the ground state's order (spins opposed in half of the Cr–Cr pairs at 2.85 Å, half at 2.89 Å, none at 3.48 Å and all at 4.04 Å)", "energy_meV_per_magnetic_atom": 4.7}, {"order": "spins opposed in half of the Cr–Cr pairs at 2.85 Å, none at 2.89 Å, half at 3.48 Å and none at 4.04 Å", "energy_meV_per_magnetic_atom": 19.8}, {"order": "spins opposed in all of the Cr–Cr pairs at 2.85 Å, all at 2.89 Å, none at 3.48 Å and none at 4.04 Å", "energy_meV_per_magnetic_atom": 33}]}, "ground_state": {"method": "r²SCAN", "program": "dft", "energy_above_hull_meV_per_atom": 117}, "notes_on_the_results": {"notes": ["By their coarse meshes of k-points, the list's energies can be several meV off.", "Spins are opposed in half of the Cr–Cr pairs at 2.86 Å and in none at 3.21 Å. The spins form (001) layers 2.0 Å apart, two up and two down. The pairs that N bridges at over 140° are Cr–N–Cr at 4.06 Å (167°), all opposed.", "This is the lowest state found from 22 collinear starts. The list's distances and energies, per Cr, are from rougher runs with fewer k-points, on the structure relaxed from parallel spins. With the two compared states relaxed and with the full k-points, this state lies 12.4 meV per Cr below parallel spins. The list leaves out further states, from +44 up.", "By our own fit to the orders' energies, the couplings compete. So a non-collinear order, which this search leaves out, may be lower on the undistorted crystal, although this order's distortion can make up for that.", "In its magnetic order, a distortion strains the crystal by up to 0.2% and shifts atoms by up to 0.03 Å, which is averaged out in the structure that is given.", "Without a U, r²SCAN may turn an insulating nitride with moments into a metal: in our tests HSE06 opened a gap of over 0.3 eV in 12 of 40 such metals."]}}